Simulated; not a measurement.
{"reaction": "MoHCp(CO)2 + H2O → MoH2Cp(OH)(CO)2", "what": "Oxidative addition in the gas: the metal inserts into the O–H bond of H2O.", "abbreviations": {"Cp": "cyclopentadienyl, C5H5"}, "about": "One reaction of two uncharged molecules in the gas. The first is a precursor for atomic layer or chemical vapour deposition, a fragment of one or the product of its earlier exchanges, and the other a co-reactant, etchant, by-product or radical that it may meet. Such reactions run where doses overlap, and are only analogues of those on a surface. The reaction was listed by rule, so the same pair may react faster in another way, and its molecules may never have been made. Each is taken as a monomer, though some, such as BH3 and many of Al's, dimerise. Formulas show which atoms are joined, and no multiple bonds.", "method": {"program": "PySCF 2.15.1, in Gaussian basis sets with density fitting. Elements beyond Kr have scalar-relativistic core potentials, and lighter ones no relativity.", "search": "The learned potential OrbMol-v2 searched each molecule's shapes, conformers and spins. It sought the path from random guesses with the bonds half made, and by drawing the free molecules together, and followed each saddle down on both sides. Isomers of one complex are taken to interconvert freely.", "structures": "The lowest few forms of each molecule and the lowest path's saddles were relaxed in ωB97X-D3(BJ), in def2-TZVP with def2-SVP on C and H. So were that path's intermediates, and the reactants' complex and the deepest one where the potential binds them by over 34 kJ/mol, in one whole spin. That functional also gave the harmonic vibrations (by finite differences), the dipoles, the Mayer bond orders and the Hirshfeld charges, whose free atoms are spherical, spin-restricted Hartree–Fock ones.", "energies": "Single points on those structures in def2-TZVPD, with no counterpoise correction. ωB97M-V is the main method, and each molecule has the spin that is lowest in it. Open shells are unrestricted, and so is a singlet saddle, pair's complex or molecule with a partly filled d shell, where ωB97X-D3(BJ) finds that lower. Those states were tested for stability only in that functional, from which the others start. The d⁰ molecules of Cr, Ru and Os were tested too, unless a doubt says otherwise, but are taken as open shells only where all four functionals prefer that by 8 kJ/mol or more, since exact exchange favours it. Other singlet molecules are restricted and untested. r²SCAN has no exact exchange, and usually puts barriers too low. Spin–orbit coupling is left out, but for the levels of free O, OH and halogen atoms, which are from separate first-order PBE0 runs in our DFT code.", "thermal_terms": "Ideal gases at 1 bar, of rigid rotors with unscaled harmonic vibrations, each in one conformer. The entropy of modes under about 100 cm⁻¹ is damped by Grimme's formula. All the methods share these terms.", "rates": "Transition-state theory from the free reactants over each saddle, with Eckart's tunnelling. That is in series with their meeting, as hard spheres 5 Å across, and with the products' parting, by detailed balance with such a meeting (or for a single product, with its falling apart at kT/h). They're forward rates, in the limit of high pressure, with any complex in a steady state. An error of 10 kJ/mol changes one eightfold at 300 °C. The shared entropies' error can be tenfold too, and isn't in the spread."}, "known_errors": ["Against measurements on small molecules, ωB97M-V missed three of our five marks. Its reaction enthalpies are off by 7 kJ/mol on average (8%) in 27 cases with no transition metal, which passed, and by 20 (24%) in 14 with one, which missed. Its 16 rates of abstraction are off threefold on average, which passed. Its 12 other rates are off twentyfold, and their changes between like cases by 106%, which missed. The worst are its only two of transition metals: Ti(NMe2)4 with NH3 is ten million times too slow, for no known reason, and Fe(CO)4 with H2, which changes spin, 20,000 times too fast. Its 20 activation energies are off by 7 kJ/mol (42%), which missed. In that order CCSD(T), which lacks that Ti case, is off by 6%, 16%, elevenfold, eightfold and 21%. Four more cases have no calculated rate. Nearly all the rates are of silanes and germanes, and none is of Mo, W, Ru, Rh or Ir, nor of an exchange between centres, a silylation, an addition to an oxo or a transfer of O.", "In 47 random cases with a rate, most of them small, a separate search from other random starts gave one over ten times higher in 1 (2%), by 300,000 times, and over ten times lower in 2.", "DFT refines only the potential's lowest saddle for a stage, unless that fails. "], "molecules": {"MoHCp(CO)2": {"spin": "singlet", "other_spins_over_it_kJ_mol": {"triplet": {"ωB97M-V": 9.6, "PW6B95-D3(BJ)": 25.3, "PBE0-D3(BJ)": 18.6, "r²SCAN-D4": 17.5}}, "charges_e": ["Mo +0.36"], "dipole_D": 3.51, "symmetry_number": 1}, "H2O": {"spin": "singlet", "reacting_bonds": ["O–H 0.96 Å, order 1.00"], "dipole_D": 2.05, "symmetry_number": 2}, "MoH2Cp(OH)(CO)2": {"spin": "singlet", "reacting_bonds": ["Mo–O 2.05 Å, order 0.90", "Mo–H 1.68 Å, order 0.87"], "charges_e": ["Mo +0.41"], "dipole_D": 3.41, "symmetry_number": 1}}, "the_parted_bond_in_the_product": "O–H 2.44 Å, order 0.00", "reaction_enthalpy_at_298_K_kJ_mol": {"ωB97M-V": -38.3, "PW6B95-D3(BJ)": -28.6, "PBE0-D3(BJ)": -29.4, "r²SCAN-D4": -46.7, "range": "18.1 kJ/mol, 51% of their mean size", "signs": "agree"}, "of_which_zero_point_kJ_mol": 2.8, "reaction_entropy_at_298_K_J_mol_K": -151.9, "ωB97M-V_reaction_free_energy_at_1_bar_kJ_mol": {"100 °C": 18.4, "200 °C": 33.4, "300 °C": 48.2, "400 °C": 62.7}, "paths": [{"whole_spin": "singlet", "tries": 264, "path": "The lowest found. A lower one may exist.", "stages": [{"saddle_between": "the reactants' complex and the product, by descents on the potential, whose saddle is like this one", "imaginary_mode_cm-1": "1240i", "enthalpy_over_the_free_reactants_at_298_K_kJ_mol": {"ωB97M-V": 29.8, "PW6B95-D3(BJ)": 33.1, "PBE0-D3(BJ)": 26.9, "r²SCAN-D4": 8.8, "range": "24.3 kJ/mol, 99% of their mean size", "signs": "agree"}, "of_which_zero_point_kJ_mol": -2.0, "entropy_at_298_K_J_mol_K": -153.4, "parting": ["O–H 1.49 Å, order 0.26"], "forming": ["Mo–O 2.15 Å, order 0.60", "Mo–H 1.72 Å, order 0.57"], "charge_on_the_first_reactants_atoms_e": 0.18, "structure_Å": "Mo 0.00 0.00 0.00; C 0.25 1.37 1.89; H 0.72 2.35 1.87; C -1.14 1.10 1.64; H -1.90 1.84 1.42; C -1.35 -0.31 1.80; H -2.31 -0.83 1.73; C -0.09 -0.90 2.14; H 0.10 -1.96 2.34; C 0.88 0.14 2.21; H 1.94 0.00 2.38; C -1.45 0.61 -1.21; O -2.28 1.00 -1.89; C -0.38 -1.81 -0.77; O -0.64 -2.84 -1.20; H 0.50 1.41 -0.81; O 1.99 -0.49 -0.67; H 0.78 -0.25 -1.52; H 2.47 0.33 -0.82"}], "lowest_complexes_found": [{"what": "the reactants' complex", "enthalpy_over_the_free_reactants_at_298_K_kJ_mol": {"ωB97M-V": -82.3, "PW6B95-D3(BJ)": -76.6, "PBE0-D3(BJ)": -80.2, "r²SCAN-D4": -86.2, "range": "9.6 kJ/mol, 12% of their mean size", "signs": "agree"}, "entropy_at_298_K_J_mol_K": -139.3, "parting": ["O–H 0.97 Å, order 0.95"], "forming": ["Mo–O 2.31 Å, order 0.32", "Mo–H 2.68 Å, order 0.02"], "charge_on_the_first_reactants_atoms_e": -0.19}]}], "rates": {"°C": [100, 200, 300, 400], "log10_rate_constant_cm3_per_molecule_and_s": {"ωB97M-V": [-18.1, -17.2, -16.6, -16.1], "PW6B95-D3(BJ)": [-18.6, -17.6, -16.9, -16.3], "PBE0-D3(BJ)": [-17.7, -16.9, -16.3, -15.8], "r²SCAN-D4": [-15.3, -14.9, -14.7, -14.4], "range": [3.3, 2.7, 2.2, 1.9]}, "ωB97M-V_log10_chance_per_collision": [-8.9, -8.0, -7.4, -6.9], "ωB97M-V_limited_at_300_°C_by": "a saddle", "ωB97M-V_tunnelling_factor_at_the_highest_saddle": [2.9, 1.9, 1.6, 1.4]}, "doubts": ["A single product has to lose its energy in collisions, so at a reactor's low pressure the rate can be far lower, or the product may fall apart in another way."], "run_times": ["search over shapes, conformers and spins, with the learned potential OrbMol-v2, 3 runs (3 to 19 atoms): 13 to 159 s each on 4 vCPUs (AMD EPYC, Intel Xeon).", "ωB97X-D3(BJ) relaxations and vibrations, and single points in four functionals, in PySCF, 2 runs (16 to 19 atoms): 3,503 to 6,035 s each on 8 vCPUs (AMD EPYC).", "ωB97X-D3(BJ) relaxations and vibrations, and single points in four functionals, in PySCF (3 atoms): 18 s on 4 vCPUs (AMD EPYC).", "search for a reaction's path, with the learned potential OrbMol-v2, 3 runs (19 atoms): 338 to 690 s each on 16 vCPUs (AMD EPYC, Intel Xeon).", "ωB97X-D3(BJ) saddle search and vibrations, and single points in four functionals, in PySCF (19 atoms): 1,925 s on 8 vCPUs (AMD EPYC).", "ωB97X-D3(BJ) relaxation of a complex, its vibrations, and single points in four functionals, in PySCF (19 atoms): 2,135 s on 8 vCPUs (AMD EPYC)."]}